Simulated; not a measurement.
{"formula": "AuTa2F12", "space_group": "P-1", "property": "band gap", "method": {"name": "HSE06, without phonons or spin–orbit coupling, but for the values that name the coupling", "program": "dft", "known_error": "We have no test on such magnets, and in our tests on 44 magnetic insulators of 3d metals HSE06 missed the measured gap by 0.7 eV on average."}, "notes": ["The least direct gap is taken within one spin.", "That is with the moments along c, and is only an estimate, since a magnet's band edges may be other states in the two methods.", "Coordinates of k are in the reciprocal axes of the conventional cell.", "The remaining notes are on the crystal's structure and ground state.", "r²SCAN+rVV10 can choose the wrong magnetic order, or give one to a crystal that really has none."], "caution": "The crystal's structure or ground state is in some doubt; see the notes after the results.", "structure": {"cell": {"a": 4.973, "b": 5.268, "c": 8.708, "alpha": 78.97, "beta": 89.99, "gamma": 72.15}, "sites": [["Au", "1a", 0, 0, 0], ["Ta", "2i", 0.2435, 0.5437, 0.7199], ["F", "2i", 0.1289, 0.2311, 0.2755], ["F", "2i", 0.1563, 0.2929, 0.6229], ["F", "2i", 0.179, 0.3136, 0.9226], ["F", "2i", 0.3284, 0.754, 0.5438], ["F", "2i", 0.3141, 0.7672, 0.8703], ["F", "2i", 0.372, 0.6558, 0.2253]], "relaxed_in": "r²SCAN+rVV10", "starting_structure": "a guess, made by putting other elements into another crystal's structure, and relaxing or resizing it with learned potentials"}, "values": {"band_gap_eV": 3.19, "gap_type": "between opposite spins", "valence_top_at": "zone-boundary point k = (0, 0.5, 0)", "conduction_bottom_at": "zone-boundary point k = (0.5, 0, 0)", "least_direct_gap_eV": 3.76, "least_direct_gap_at": "zone-boundary point k = (0.5, 0, 0)", "band_gap_with_spin_orbit_eV": 3.04, "sizes_of_the_largest_moments_within_atomic_spheres_μB": {"Au": 0.64}}, "ground_state": {"method": "r²SCAN+rVV10", "program": "dft", "energy_above_hull_meV_per_atom": 19, "band_gap_eV": 1.59, "band_gap_with_spin_orbit_eV": 1.44, "magnetic_order": "ferromagnetic", "kind_of_order_is_decided_in_this_method": false}, "notes_on_the_results": {"notes": ["The valence top is in the majority spin, and the conduction bottom in the other.", "The gap with spin–orbit coupling is HSE06's, less the 0.15 eV that the coupling takes from the gap in r²SCAN+rVV10 on this structure.", "The remaining notes are on the crystal's structure and ground state.", "The magnetic order is undecided, since the lowest states are too close to rank with confidence."]}, "run_times": {"this_property": ["HSE06 single point with band energies (15 atoms, 40 k-points, bands at 5 k-points, spin-polarised): 53 s on 16 vCPUs (AMD EPYC)."]}}